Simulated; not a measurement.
{"formula": "MgZn3W4O16", "space_group": "P2", "property": "elastic stiffness", "method": {"name": "r²SCAN, from the stresses under strains of about 1% with the atoms relaxed, at 0 K", "program": "dft", "known_error": "In our tests of r²SCAN on semiconductors and insulators without moments, the bulk modulus was typically 6% from the measured one (167 crystals), and the shear modulus 4%, mostly too high (57)."}, "notes": ["The constants are the independent ones, in Voigt's notation, with x along a and y in the plane of a and b.", "The first three moduli are a polycrystal's, as Hill's means of Reuss's and Voigt's bounds, and they give the sound speeds and the Debye temperature. The hydrostatic bulk modulus is a single crystal's, in the limit of zero pressure. The minimum conductivity is Cahill's estimate of what vibrations alone would carry in the same solid fully disordered, at high temperature, and isn't the crystal's.", "An elastically stable crystal can still have unstable vibrations.", "The values leave out spin–orbit coupling.", "The remaining notes are on the crystal's structure and ground state.", "In a wide-gap oxide of Ti, V, Nb, Ta, Mo or W, the gap in r²SCAN is typically 0 to 15% below the measured edge of absorption, by our tests."], "values": {"bulk_modulus_GPa": 158, "shear_modulus_GPa": 58.5, "young_modulus_GPa": 156, "poisson_ratio": 0.33, "elastically_stable": true, "elastic_constants_GPa": {"C11": 298, "C12": 119, "C13": 116, "C22": 219, "C23": 104, "C33": 246, "C44": 58.0, "C55": 75.3, "C66": 41.1, "C15": -13.8, "C25": -1.9, "C35": -14.0, "C46": -20.3}, "density_g_per_cm3": 7.66, "hydrostatic_bulk_modulus_GPa": 156, "bulk_modulus_bounds_GPa": [156, 160], "shear_modulus_bounds_GPa": [53.8, 63.2], "universal_anisotropy_index": 0.9, "bulk_over_shear_modulus": 2.7, "young_moduli_along_x_y_z_GPa": [214, 155, 181], "linear_compressibilities_along_x_y_z_per_TPa": [1.42, 2.72, 2.3], "longitudinal_sound_speed_km_per_s": 5.55, "transverse_sound_speed_km_per_s": 2.76, "mean_sound_speed_km_per_s": 3.1, "debye_temperature_K": 416, "minimum_lattice_thermal_conductivity_W_per_m_K": 1.2}, "structure": {"cell": {"a": 6.757, "b": 5.714, "c": 6.815, "beta": 92.84}, "sites": [["Mg", "1a", 0, 0.0008, 0], ["Zn", "1d", 0.5, 0.0108, 0.5], ["Zn", "2e", 0.2513, 0.6512, 0.7499], ["W", "1b", 0, 0.1482, 0.5], ["W", "1c", 0.5, 0.1477, 0], ["W", "2e", 0.2488, 0.5138, 0.2502], ["O", "2e", 0.0456, 0.7092, 0.1969], ["O", "2e", 0.0491, 0.2247, 0.2353], ["O", "2e", 0.2012, 0.4382, 0.5156], ["O", "2e", 0.2047, 0.9552, 0.5519], ["O", "2e", 0.2957, 0.9554, 0.9484], ["O", "2e", 0.2981, 0.4375, 0.985], ["O", "2e", 0.4517, 0.2255, 0.2651], ["O", "2e", 0.4536, 0.7066, 0.3018]], "relaxed_in": "r²SCAN", "starting_structure": "a guess, made by putting other elements into another crystal's structure, and relaxing or resizing it with learned potentials"}, "ground_state": {"method": "r²SCAN", "program": "dft", "energy_above_hull_meV_per_atom": 0, "magnetic_order": "none"}, "run_times": {"this_property": ["r²SCAN relaxation in a fixed cell for the elastic constants, 9 runs (24 atoms, 75 k-points): from 16 s (3 steps) to 47 s (7 steps) on 16 vCPUs (AMD EPYC), summing to 4.8 min."]}}